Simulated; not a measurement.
{"series": "A film of polar (Pca2₁) Hf₀.₅Zr₀.₅O₂ (001), 8 cation planes thick, at the polar bulk's lattice, between Ti-ended TiN(111) electrodes, polarised upwards, with one added H atom", "what_changes": "the defect's depth, from the bottom", "about": "These values are gathered from the members' own records, and the series may have further members that aren't given here. A pair of members is compared in the methods that have both. The methods disagree on it if two put it in opposite orders, each by more than any stated margin, and it's otherwise too close to tell if one is within that margin. Signs are counted likewise. A percentage is null where the mean size is within the margin. Agreement between methods doesn't show that they're right.", "quantities": [{"quantity": "the energy to make the defect, in eV, against half of H₂", "methods_and_checks": ["Each is a shorted, periodic stack at 0 K, relaxed in r²SCAN+rVV10 in VASP from one domain, with interfaces that the learned potential PET-MAD proposed. The other methods are single points on that structure. The electrodes are strained onto the film, by amounts and in cells that can differ between members. An alloy is one ordered arrangement. A stack with an electrode of pure Fe, Co or Ni has collinear spin, and any other has no spin, even if it's magnetic. A defect can trade electrons with the electrodes, and a charged one is then a sheet of charge, which can cost more than a dilute one would. These energies have no measured values to be checked against. Faces of nearly the same energy can have very different barriers, and the search can miss a lower one. Between HfO₂, Hf₀.₅Zr₀.₅O₂ and ZrO₂ on one electrode, beyond the usual shift between those films, 30% of the barriers differed by over 0.25 eV (14% of their mean), and the worst by 2.5 eV, which can reverse the change on switching. So such a difference may come from the face that was found, and not from the film or electrode."], "members": [{"member": "in the bottom electrode", "note": "There is one in 79 Å², and the atom is -5.4 Å above the bottom cation plane.", "r²SCAN+rVV10": 1.97, "PBEsol": 1.83, "LDA": 1.69, "RPBE": 2.1}, {"member": "between cation planes 1 and 2", "note": "There is one in 79 Å², and the atom is 1.5 Å above the bottom cation plane. It has doubts on large moves of the atoms near its defect.", "r²SCAN+rVV10": 0.16, "PBEsol": 0.11, "LDA": -0.01, "RPBE": 0.25}, {"member": "between cation planes 2 and 3", "note": "There is one in 79 Å², and the atom is 3.6 Å above the bottom cation plane. It has doubts on large moves of the atoms near its defect.", "r²SCAN+rVV10": 0.82, "PBEsol": 0.67, "LDA": 0.47, "RPBE": 0.93}, {"member": "between cation planes 3 and 4", "note": "There is one in 79 Å², and the atom is 7.0 Å above the bottom cation plane.", "r²SCAN+rVV10": 0.53, "PBEsol": 0.48, "LDA": 0.36, "RPBE": 0.77}, {"member": "between cation planes 4 and 5", "note": "There is one in 79 Å², and the atom is 9.6 Å above the bottom cation plane.", "r²SCAN+rVV10": 0.23, "PBEsol": 0.18, "LDA": 0.07, "RPBE": 0.46}, {"member": "between cation planes 5 and 6", "note": "There is one in 79 Å², and the atom is 12.1 Å above the bottom cation plane.", "r²SCAN+rVV10": -0.04, "PBEsol": -0.02, "LDA": -0.13, "RPBE": 0.25}, {"member": "between cation planes 6 and 7", "note": "There is one in 79 Å², and the atom is 14.7 Å above the bottom cation plane.", "r²SCAN+rVV10": -0.26, "PBEsol": -0.16, "LDA": -0.28, "RPBE": 0.05}, {"member": "between cation planes 7 and 8", "note": "There is one in 79 Å², and the atom is 17.3 Å above the bottom cation plane.", "r²SCAN+rVV10": 0.02, "PBEsol": 0.02, "LDA": -0.11, "RPBE": 0.33}, {"member": "in the top electrode", "note": "There is one in 79 Å², and the atom is 22.7 Å above the bottom cation plane.", "r²SCAN+rVV10": 2.04, "PBEsol": 1.9, "LDA": 1.75, "RPBE": 2.17}], "agreement": {"margin": 0.05, "all methods": {"on_each_member's_sign": {"agree": 5, "disagree": 2, "too_close_to_tell": 2}, "on_each_pair's_order": {"agree": 33, "disagree": 1, "too_close_to_tell": 2}}, "PBEsol against r²SCAN+rVV10": {"on_each_member's_sign": {"agree": 7, "disagree": 0, "too_close_to_tell": 2}, "on_each_pair's_order": {"agree": 35, "disagree": 0, "too_close_to_tell": 1}, "mean_difference": -0.0511, "mean_absolute_difference_as_percent_of_the_mean_size": 11.5, "mean_absolute_difference_in_changes_between_members_as_percent_of_their_mean_size": 10.2}, "LDA against r²SCAN+rVV10": {"on_each_member's_sign": {"agree": 6, "disagree": 0, "too_close_to_tell": 3}, "on_each_pair's_order": {"agree": 35, "disagree": 0, "too_close_to_tell": 1}, "mean_difference": -0.184, "mean_absolute_difference_as_percent_of_the_mean_size": 27.3, "mean_absolute_difference_in_changes_between_members_as_percent_of_their_mean_size": 13.0}, "RPBE against r²SCAN+rVV10": {"on_each_member's_sign": {"agree": 6, "disagree": 0, "too_close_to_tell": 3}, "on_each_pair's_order": {"agree": 34, "disagree": 1, "too_close_to_tell": 1}, "mean_difference": 0.204, "mean_absolute_difference_as_percent_of_the_mean_size": 30.3, "mean_absolute_difference_in_changes_between_members_as_percent_of_their_mean_size": 11.1}}}]}